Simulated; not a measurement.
{"formula": "Ta2Cr4Si5", "space_group": "Ibam", "property": "magnetic ground state among collinear orders", "method": {"name": "r²SCAN", "program": "dft", "known_error": "On metals of V to Ni other than oxides and halides in our tests, it told rightly whether a magnet has a net moment or is an antiferromagnet in 82 of 96, made strong magnets' net moments 14% too large on average, and gave moments to 13 of 22 that have no magnetic order. Its competing phases and elements may have used any of our builds. Put on one zero, their energies agreed within 0.13 meV per atom in nine of ten, but about one magnetic run in fifty ended in another state."}, "notes": ["The moments are spins alone, and a site's is that within a sphere whose radius is about 0.4 of its atom's shortest bond.", "A label such as Cr1 counts that element's sites, in the structure's order.", "The values with spin–orbit coupling rest on a further run, with no atom moved and the spins started along c. All the others leave it out.", "Plain r²SCAN's moments in the antiferromagnetic metals that we tested were about right where the measured ones are large, but 1 to 2 μB too high where those are about 2 μB or less. Plain r²SCAN also gives moments, small or large, to many metals that have no magnetic order."], "caution": "Some of these results are doubtful; see the notes after them.", "structure": {"cell": {"a": 7.481, "b": 15.765, "c": 4.84}, "sites": [["Ta", "8j", 0.1199, 0.1423, 0], ["Cr", "8g", 0, 0.3078, 0.25], ["Cr", "8j", 0.2455, 0.4389, 0], ["Si", "4a", 0, 0, 0.25], ["Si", "8j", 0.0776, 0.5644, 0], ["Si", "8j", 0.2073, 0.7876, 0]], "relaxed_in": "r²SCAN", "starting_structure": "a guess, made by putting other elements into another crystal's structure, and relaxing or resizing it with learned potentials"}, "values": {"magnetic_order": "antiferromagnetic", "kind_of_order_is_decided_in_this_method": true, "net_moment_μB_per_formula_unit": 0.0, "site_moments_μB": {"Ta": [0.07, -0.07, 0.02, -0.02], "Cr1": [1.47, -1.47, 1.29, -1.29], "Cr2": [1.65, -1.65, 0.96, -0.96]}, "with_spin_orbit": {"sizes_of_spin_moments_μB": {"Cr": {"from": 0.99, "to": 1.64}}}, "without_it_on_the_same_k_points": {"sizes_of_spin_moments_μB": {"Cr": {"from": 0.96, "to": 1.65}}}, "list_of_orders": [{"order": "spins opposed in none of the Cr1–Cr1 pairs at 2.42 Å, all of the Cr2–Cr2 pairs at 3.08 Å, all of the Cr1–Cr1 pairs at 4.16 Å and all at 6.02 Å", "energy_meV_per_magnetic_atom": -5.2}, {"order": "the ground state's order (spins opposed in all of the Cr1–Cr1 pairs at 2.42 Å, none of the Cr2–Cr2 pairs at 3.08 Å, all of the Cr1–Cr1 pairs at 4.16 Å and none at 6.02 Å)", "energy_meV_per_magnetic_atom": -2.9}, {"order": "spins opposed in none of the Cr1–Cr1 pairs at 2.42 Å, all of the Cr2–Cr2 pairs at 3.08 Å, none of the Cr1–Cr1 pairs at 4.16 Å and all at 6.02 Å", "energy_meV_per_magnetic_atom": -2.9}, {"order": "parallel spins (0.8 to 1.2 μB on Cr)", "energy_meV_per_magnetic_atom": 0}]}, "ground_state": {"method": "r²SCAN", "program": "dft", "energy_above_hull_meV_per_atom": 0}, "notes_on_the_results": {"notes": ["By their coarse meshes of k-points, the list's energies can be several meV off.", "Spins are opposed in all of the Cr1–Cr1 pairs at 2.42 Å and in half of the Cr1–Cr2 pairs at 3.02 Å.", "This is the lowest state found from 50 collinear starts. The list's distances and energies, per Cr, are from rougher runs with fewer k-points, on the structure relaxed from parallel spins. With the two compared states relaxed and with the full k-points, this state lies 11.9 meV per Cr below parallel spins. The order that is lowest in the list ends 0.4 meV per Cr above this one. The list leaves out further states, from −1.1 up.", "In its magnetic order, a distortion strains the crystal by up to 0.2% and shifts atoms by up to 0.04 Å, which is averaged out in the structure that is given."]}}